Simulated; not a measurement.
{"property": "local vibrational modes of a defect", "host": "monoclinic HfO₂", "formula": "HfO2", "defect": "Ta on a site of Hf paired with an interstitial H", "symbol": "Ta_Hf–H_i", "charge": "-1", "space_group_of_the_host": "P2_1/c", "series": ["Local modes of an interstitial H paired with another defect, in monoclinic HfO₂", "Local modes of Ta_Hf–H_i in monoclinic HfO₂, by charge", "Local modes of Ta_Hf–H_i(-1) across hosts"], "method": "Every value is calculated by DFT, and not measured, in the plane-wave PAW program VASP 6.6.1, and is in the meta-GGA r²SCAN unless it's under another method's name. The cell has 96 sites, on the lattice of r²SCAN in our DFT code, with one mean-value k-point, a cutoff of 500 eV and the PAW files H_GW, Hf_sv_GW, O_GW_new and Ta_sv_GW. Its charge has a uniform background, and its forces no correction for that. Each run began with a rough one in PBEsol, from neutral atoms, whose mismatch in charge can set off a BRMIX warning there. The form and spin that it starts from were the lowest at this charge in HSE06, in a search of many sites, shapes and spins in our DFT code, on an earlier build, in which this charge is stable for some Fermi levels. That leaves out states whose carrier spreads into the host's bands. Such a search misses a lower form in about 4% of cases. r²SCAN relaxed that start, and moved the light atom (H#1) by ±0.02 Å along three axes. The other force constants began as the perfect supercell's in r²SCAN, with guessed springs for new bonds. Those that a local mode needs were then calculated, by further moves along it, until at least 95% of it lay along calculated moves. That analysis is by our own code. To compare methods, the screened hybrid HSE06 and the GGAs PBEsol and RPBE were each set to relax the defect in that cell, and to move it there along the highest of those modes, up to three (only the highest of a degenerate set), allowing for a small change in their shape. All keep that one lattice. Each method's own would change its values. There is no dispersion term, spin–orbit coupling, temperature or zero-point expansion of the lattice.", "lab_check": "For modes of H, r²SCAN passed a check against 43 measured lines, mostly stretches, in Si, Ge, III–V and II–VI compounds and oxides. Taking the anharmonic fundamental where one is given, it was 3.3% off on average and 12% at worst, and its changes between defects in one host were 15% off, with the right sign in all 61 that were over 3%. Ten of those stretches have only a harmonic value, which was 5% too high on average. With the same anharmonic shifts, HSE06 was about 4% off (mostly too high), PBEsol 6% (mostly too low) and RPBE 3%. Over both H and heavier atoms, 45 isotope shifts were 4.6% off. Most of the measured lines were read in abstracts, reviews and tables, and no mode in a gap of the host's bands was among them.", "known_error": "In 95 defects in oxides, nitrides and other crystals with wide gaps, a cell of about twice this size changed local modes by 0.5% on average and 2.6% at most, but for one that relaxed otherwise. A 2×2×2 k-mesh changed those of about 120 defects by 0.2% on average and 3% at most. Harder PAW files at 950 eV changed 115 defects' modes by 0.5% on average and 7% at most. Moving every atom changed three defects' by at most 0.2%. A mode near a band's edge can count as local in one cell and not in another, and one can be missed if it's weakly localised, above all in a gap, or if it lies mostly on a displaced neighbour. Under 1,000 cm⁻¹ HSE06's values, which come from its forces, are now and then rough. ", "definitions": "A local mode here lies outside the perfect crystal's phonon bands (over 1% above their top, or in a gap and 2.5% clear of them), and has at least 30% of its kinetic energy on the light atoms and their neighbours. The defect's other atoms may have modes of their own, which are given apart, and only where they were calculated and lie over 2% above the bands. The point group is that of the atoms within about 3 Å of the defect, to 0.05 Å. Modes that it makes degenerate are given as one, at their mean, since the cell's shape and its k-points can split them, and can lower the point group too. Wavenumbers are harmonic unless they're called anharmonic, and are for each element's commonest isotope. Whether a mode shows in infrared absorption or Raman scattering isn't calculated. A light atom's force constants and own wavenumbers are with every other atom held, along its three principal axes, and aren't lines of a spectrum. Its quartiles are those of the wavenumbers among which its kinetic energy along that axis is shared once all atoms move. Inside the host's bands these are rough, since they rest mostly on the perfect crystal's force constants, and are no sharp lines. A small v is a vacancy.", "structure_in_r²SCAN": {"shape": "One Ta lies on a 7-fold site of Hf, with 1 H at 1.79 Å and 7 O at 2.06 to 2.29 Å. One H lies between the sites, with 1 Ta at 1.79 Å, 6 O at 2.14 to 2.52 Å and 1 Hf at 2.18 Å. Those two atoms are 1.79 Å apart.", "point_group": "C1", "atoms_Å": {"H#1": "0.000 0.000 0.000", "Ta#2": "0.707 -0.020 -1.647", "O#3": "-0.362 1.726 -1.221", "O#4": "1.417 -1.589 -0.336", "O#5": "-1.063 0.777 1.736", "Hf#6": "0.240 2.027 0.772", "O#7": "1.981 1.048 -0.144"}, "largest_force_left_eV/Å": 0.009}, "electrons_in_r²SCAN": {"net_spin_μB": 1, "moments_in_the_atoms'_spheres_μB": {"Ta#2": 0.71}, "least_gap_within_one_spin_at_the_k_point_eV": 0.83, "energies_of_other_net_spins_above_it_unrelaxed_eV": {"3 μB": 4.03}}, "top_of_the_host's_phonon_bands_in_r²SCAN": "820 cm⁻¹, from the force constants of a perfect cell of 144 sites. Those lack the long-range field of the longest longitudinal optical waves, which may lie higher, or in a gap. Without that field a gap among the optical bands can also close, and a mode in it then isn't listed.", "local_modes": [{"r²SCAN_wavenumber_cm⁻¹": 1770, "degeneracy": 1, "lies": "116% above the host's phonon bands", "motion": "It mainly stretches Ta#2–H#1.", "shares_of_its_kinetic_energy": {"H#1": 0.99}, "moves_for_a_longest_of_1": {"H#1": "-0.54 -0.02 0.84"}, "changes_of_bonds_with_those_moves": {"H#1–Ta#2": 0.99, "H#1–O#3": 0.41, "H#1–O#4": 0.47, "H#1–O#5": -0.94, "H#1–Hf#6": -0.22}, "isotopes_in_r²SCAN": [{"change": "D in place of H at H#1", "wavenumber_cm⁻¹": 1259, "shift_cm⁻¹": -510.8, "ratio_of_H's_to_D's": 1.406}], "by_method_cm⁻¹": {"r²SCAN": 1770, "HSE06": 1762, "PBEsol": 1659, "RPBE": 1713}, "methods'_range_as_%_of_their_mean": 6.4}, {"r²SCAN_wavenumber_cm⁻¹": 1298, "degeneracy": 1, "lies": "58% above the host's phonon bands", "shares_of_its_kinetic_energy": {"H#1": 0.96, "O#3": 0.02}, "moves_for_a_longest_of_1": {"H#1": "0.29 -0.94 0.16"}, "changes_of_bonds_with_those_moves": {"H#1–O#3": 0.94, "H#1–O#4": -0.89, "H#1–O#5": 0.36, "H#1–Hf#6": 0.79}, "isotopes_in_r²SCAN": [{"change": "D in place of H at H#1", "wavenumber_cm⁻¹": 943, "shift_cm⁻¹": -355.0, "ratio_of_H's_to_D's": 1.376}], "by_method_cm⁻¹": {"r²SCAN": 1298, "HSE06": 1299, "PBEsol": 1252, "RPBE": 1276}, "methods'_range_as_%_of_their_mean": 3.7}, {"r²SCAN_wavenumber_cm⁻¹": 996, "degeneracy": 1, "lies": "21% above the host's phonon bands", "shares_of_its_kinetic_energy": {"H#1": 0.86, "O#7": 0.1}, "moves_for_a_longest_of_1": {"H#1": "-0.80 -0.33 -0.50", "O#7": "0.07 0.04 -0.03"}, "changes_of_bonds_with_those_moves": {"H#1–Ta#2": -0.15, "H#1–O#3": -0.17, "H#1–O#4": 0.22, "H#1–O#5": 0.14, "H#1–Hf#6": 0.57}, "isotopes_in_r²SCAN": [{"change": "D in place of H at H#1", "no_value": "It then mixes with other modes, or no longer counts as local."}, {"change": "¹⁸O in place of ¹⁶O at O#7", "wavenumber_cm⁻¹": 991, "shift_cm⁻¹": -5.1}], "by_method_cm⁻¹": {"r²SCAN": 996, "HSE06": 999, "PBEsol": 967, "RPBE": 990}, "methods'_range_as_%_of_their_mean": 3.2}], "light_atoms_in_r²SCAN": [{"atom": "H#1", "neighbours_Å": {"Ta#2": 1.792, "O#3": 2.145, "O#4": 2.155, "O#5": 2.179, "Hf#6": 2.183}, "principal_axes": [{"axis": "-0.54 -0.03 0.84", "force_constant_eV/Å²": 11.5, "own_wavenumber_cm⁻¹": 1761, "quartiles_cm⁻¹": [1770, 1770, 1770]}, {"axis": "-0.29 0.94 -0.16", "force_constant_eV/Å²": 6.01, "own_wavenumber_cm⁻¹": 1273, "quartiles_cm⁻¹": [1300, 1300, 1300]}, {"axis": "0.79 0.33 0.52", "force_constant_eV/Å²": 3.28, "own_wavenumber_cm⁻¹": 941, "quartiles_cm⁻¹": [1000, 1000, 1000]}], "harmonic_zero_point_energy_saved_by_D_meV": 71}], "bonds_by_method_Å": {"H#1–Ta#2": {"r²SCAN": 1.792, "HSE06": 1.796, "PBEsol": 1.819, "RPBE": 1.81}}, "host_crystal": {"primitive_cell_Å": ["5.1136 0.0000 -0.0068", "0.0000 5.1816 0.0000", "-0.8647 0.0000 5.2237"], "supercell_matrices": {"96 sites": [[0, 0, -2], [2, 0, 1], [-1, -2, 0]]}}, "run_times": ["r²SCAN relaxation, force constants and local modes, in VASP, in the small cell (97 atoms): 2,894 s on 32 vCPUs (AMD EPYC).", "HSE06 relaxation and displacements, in VASP, in the small cell (97 atoms): 17,555 s on 32 vCPUs (AMD EPYC).", "PBEsol relaxation and displacements, in VASP, in the small cell (97 atoms): 1,345 s on 32 vCPUs (AMD EPYC).", "RPBE relaxation and displacements, in VASP, in the small cell (97 atoms): 1,831 s on 32 vCPUs (AMD EPYC).", "r²SCAN single point at another spin, in VASP, in the small cell (97 atoms): 165 s on 32 vCPUs (AMD EPYC)."]}